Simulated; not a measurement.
{"formula": "Sr3IrO6", "space_group": "P1", "property": "surface energy and band edges", "of": {"face": "(1 0 1)", "terminations": ["SrO3 (out of SrO5), with Sr at 0.41 Å beneath it as cut", "2 O (out of SrO5), with Sr at 0.30 Å beneath it as cut"]}, "method": {"name": "r²SCAN on a slab", "program": "dft"}, "notes": ["The cut isn't flat, but goes round some atoms.", "The slab's two sides differ, so its energy and stress are their means, and any pair of numbers is in the order of the terminations.", "The slab is bare and stoichiometric. A learned potential (PET-OMat) chose its cut.", "The values leave out spin–orbit coupling.", "The remaining notes are on the crystal's structure and ground state.", "With spin–orbit coupling a gap in r²SCAN is usually too narrow, so it needn't be nearer the real one than the gap without.", "The magnetic orders were compared without spin–orbit coupling, which is strong on Ir, and can change which is lowest.", "r²SCAN can choose the wrong magnetic order, or give one to a crystal that really has none."], "caution": "Some of these results are doubtful; see the notes after them.", "values": {"mean_surface_energy_J_per_m2": null, "ionisation_energy_eV": null, "electron_affinity_eV": null}, "structure": {"cell": {"a": 10.078, "b": 10.119, "c": 10.12, "alpha": 80.69, "beta": 71.33, "gamma": 60.66}, "sites": [["Sr", "1a", 0, 0, 0], ["Sr", "1a", 0.0034, 0.911, 0.3414], ["Sr", "1a", 0.0477, 0.3096, 0.0337], ["Sr", "1a", 0.1101, 0.6331, 0.8205], ["Sr", "1a", 0.1849, 0.9523, 0.6004], ["Sr", "1a", 0.3081, 0.2369, 0.3288], ["Sr", "1a", 0.3253, 0.574, 0.4484], ["Sr", "1a", 0.3328, 0.653, 0.0712], ["Sr", "1a", 0.4062, 0.968, 0.8441], ["Sr", "1a", 0.4421, 0.3072, 0.9481], ["Sr", "1a", 0.5463, 0.2241, 0.5733], ["Sr", "1a", 0.5924, 0.8779, 0.4676], ["Sr", "1a", 0.6305, 0.6246, 0.259], ["Sr", "1a", 0.7015, 0.9214, 0.0402], ["Sr", "1a", 0.7244, 0.5967, 0.9003], ["Sr", "1a", 0.8156, 0.2536, 0.7742], ["Sr", "1a", 0.8948, 0.2926, 0.4053], ["Sr", "1a", 0.9274, 0.594, 0.5539], ["Ir", "1a", 0.1738, 0.2685, 0.6873], ["Ir", "1a", 0.3433, 0.9436, 0.1862], ["Ir", "1a", 0.5016, 0.6077, 0.6971], ["Ir", "1a", 0.6627, 0.275, 0.2046], ["Ir", "1a", 0.8504, 0.9305, 0.6827], ["Ir", "1a", 1.0018, 0.6025, 0.1949], ["O", "1a", 0.0536, 0.2716, 0.5719], ["O", "1a", 0.0644, 0.7758, 0.5808], ["O", "1a", 0.0631, 0.3918, 0.2417], ["O", "1a", 0.0913, 0.1484, 0.8241], ["O", "1a", 0.1087, 0.6181, 0.3145], ["O", "1a", 0.1754, 0.0616, 0.3373], ["O", "1a", 0.1885, 0.532, 0.0344], ["O", "1a", 0.2111, 0.9555, 0.0806], ["O", "1a", 0.2527, 0.3811, 0.5449], ["O", "1a", 0.2903, 0.2607, 0.809], ["O", "1a", 0.3001, 0.7639, 0.8106], ["O", "1a", 0.3269, 0.7664, 0.2777], ["O", "1a", 0.3559, 0.0809, 0.6008], ["O", "1a", 0.368, 0.1119, 0.081], ["O", "1a", 0.4028, 0.4869, 0.6912], ["O", "1a", 0.4473, 0.3986, 0.1967], ["O", "1a", 0.4503, 0.7127, 0.5272], ["O", "1a", 0.5, 0.9187, 0.2692], ["O", "1a", 0.5226, 0.8022, 0.0416], ["O", "1a", 0.5515, 0.4973, 0.8702], ["O", "1a", 0.6034, 0.7286, 0.7017], ["O", "1a", 0.6026, 0.1357, 0.3267], ["O", "1a", 0.617, 0.3868, 0.3699], ["O", "1a", 0.645, 0.0848, 0.7852], ["O", "1a", 0.7072, 0.4566, 0.6039], ["O", "1a", 0.7083, 0.1699, 0.0355], ["O", "1a", 0.7333, 0.4143, 0.0898], ["O", "1a", 0.7747, 0.9071, 0.5434], ["O", "1a", 0.8214, 0.7774, 0.8004], ["O", "1a", 0.8163, 0.6485, 0.3521], ["O", "1a", 0.8831, 0.6075, 0.0725], ["O", "1a", 0.8833, 0.1587, 0.2132], ["O", "1a", 0.8837, 0.091, 0.5673], ["O", "1a", 0.9467, 0.8123, 0.1445], ["O", "1a", 0.9505, 0.9481, 0.8066], ["O", "1a", 0.9991, 0.4497, 0.78]], "relaxed_in": "r²SCAN", "starting_structure": "a guess, made by putting other elements into another crystal's structure, and relaxing or resizing it with learned potentials", "slab": {"atoms": 240, "thickness_A": 29.8, "surface_cell": {"a": 10.12, "b": 11.78, "gamma": 73.7}}}, "ground_state": {"method": "r²SCAN", "program": "dft", "energy_above_hull_meV_per_atom": 0, "magnetic_order": "antiferromagnetic"}, "notes_on_the_results": {"notes": ["As cut, the slab has an electric field inside, from a polar cut or from charge that passes between its sides, and it wasn't relaxed. Another termination of this face needn't have one. Such a field tilts a slab's levels, and makes its energy depend on its thickness. So its figures are unreliable, and none is given as a value.", "The cut breaks 23.6 Sr–O (2.33 to 3.15 Å) and 1.7 Ir–O (1.93 to 1.99 Å) bonds per nm², besides 0.9 Sr–O (3.27 Å) contacts, for the two new faces together.", "The remaining notes are on the crystal's structure and ground state.", "The ground state's band edges weren't searched for again with spin–orbit coupling, so its gap with that may be too wide.", "Without a U, the gap in r²SCAN of a compound with moments on an open d shell can be several times too narrow."], "on_the_method": {"known_error": "None applies, since it gives no value."}}, "run_times": {"this_property": ["The learned potential PET-OMat, first guess at the structure, which DFT may not use (120 atoms): 37 s on 4 vCPUs (AMD EPYC).", "The learned potential PET-OMat, screening and relaxations of candidate slabs, 4 runs: from 12 s (at most 96 atoms) to 5.5 min (at most 200 atoms, 1 face) on 16 vCPUs, summing to 10 min.", "r²SCAN single point, 7 runs (spin-polarised): from 8.8 min (120 atoms, 150 k-points) to 62 min (240 atoms, 30 k-points, cell with vacuum) on 32 vCPUs, summing to 3.9 h.", "r²SCAN single point, 4 runs (spin-polarised): from 1.8 min (120 atoms, 18 k-points) to 43 min (240 atoms, 6 k-points, cell with vacuum) on 16 vCPUs, summing to 82 min.", "r²SCAN relaxation in a fixed cell, 2 runs (120 atoms, spin-polarised, cell with vacuum, 6 steps): 16 min (6 k-points) and 16 min (12 k-points) on 16 vCPUs (Intel Xeon).", "r²SCAN single point with band energies, 2 runs (120 atoms, bands at 1 k-point, spin-polarised): 79 s (4 k-points) and 4.5 min (12 k-points) on 16 vCPUs (Intel Xeon).", "HSE06 single point with band energies (120 atoms, 4 k-points, bands at 3 k-points, spin-polarised): 7.3 min on 32 vCPUs (AMD EPYC).", "Together these used 162 vCPU-hours.", "These runs were for 3 cuts of its faces together."]}}